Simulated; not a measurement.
{"formula": "Au3O4", "space_group": "P2_1/c", "property": "phonon spectrum", "method": {"name": "harmonic phonons by finite displacements in r²SCAN", "program": "The DFT code for the forces and phonopy 4.13 for the interpolation, with our own scripts for the force constants and sums", "known_error": "In our tests on crystals that r²SCAN makes magnetic metals, the highest optical frequency at Γ, without any longitudinal shift, was typically 4% from the measured one and at worst 19% (12 crystals), but it gave a stable ferromagnet (hcp Co) a large imaginary mode in two programs."}, "notes": ["The force constants are from frozen waves at 8 distinct wavevectors, on a superlattice that is at least 7 Å across.", "The electrons are smeared by 0.15 eV, which weakens any anomaly that comes from the Fermi surface.", "On a superlattice under 10 Å across the displacements may be off by 5% or more, since it has few of the long waves on which they rest.", "The sums over the modes are given whether or not the crystal survives to each temperature, and leave out anharmonicity, thermal expansion, the electrons' part and the spins' part.", "The k-points can move a metal's low modes far: in our tests a denser mesh raised one by half in one metal, and made a large imaginary one real in another.", "The spectrum is that of this magnetic state, and weak moments that the real metal lacks could hide an instability.", "An instability that the Fermi surface causes between the calculated wavevectors could be missed, as could a weak one to a uniform strain.", "The Debye temperature is that of a Debye spectrum with the same mean frequency, and can lie far from the usual one, which rests on the sound waves.", "The dispersion's lines are in the reciprocal axes of the conventional cell, and run from Γ up to the wave that doubles the primitive cell. A point with * is interpolated, which is least sure for the lowest branches, and can make a real mode imaginary. On a superlattice under 10 Å across, a low mode with * can be off by half or more, as one was in our test of HfVGe.", "Wavevectors q are in the reciprocal axes of the conventional cell.", "The values leave out spin–orbit coupling.", "The remaining notes are on the crystal's structure and ground state.", "Without a U, r²SCAN can turn an insulating oxide or halide with moments into a metal.", "r²SCAN can give a metal moments that are too large, or that the real one lacks, and can choose the wrong order."], "caution": "Some of these results are doubtful; see the notes after them.", "values": {"has_imaginary_modes": false, "highest_frequency_cm-1": 584, "optical_frequencies_at_gamma_cm-1": [53, 71, 77, 86, 89, 92, 110, 122, 127, 146, 150, 156, 160, 173, 183, 275, 315, 325, 326, 353, 368, 373, 402, 420, 423, 424, 430, 456, 497, 505, 509, 519, 525, 548, 551, 555, 560, 578, 584], "frequencies_at_zone_boundary_cm-1": {"q = (0, 1/2, 0)": [30, 30, 37, 37, 68, 68, 90, 90, 122, 122, 125, 125, 132, 132, 161, 161, 175, 175, 292, 292, 339, 339, 357, 357, 398, 398, 412, 412, 428, 428, 476, 476, 509, 509, 537, 537, 539, 539, 558, 558, 579, 579], "q = (1/2, 1/2, 0)": [50, 50, 66, 66, 87, 87, 93, 93, 98, 98, 118, 118, 134, 134, 147, 147, 170, 170, 280, 280, 310, 310, 340, 340, 378, 378, 404, 404, 466, 466, 481, 481, 490, 490, 533, 533, 556, 556, 564, 564, 575, 575], "q = (0, 0, 1/2)": [52, 52, 63, 63, 76, 76, 85, 85, 103, 103, 115, 115, 133, 133, 139, 139, 171, 171, 279, 279, 325, 325, 342, 342, 381, 381, 403, 403, 462, 462, 479, 479, 502, 502, 535, 535, 547, 547, 562, 562, 578, 578], "q = (0, 1/2, 1/2)": [56, 56, 64, 64, 75, 75, 80, 80, 108, 108, 116, 116, 116, 116, 143, 143, 184, 184, 278, 278, 334, 334, 341, 341, 380, 380, 402, 402, 462, 462, 483, 483, 513, 513, 520, 520, 552, 552, 556, 556, 579, 579], "q = (1/2, 0, 0)": [57, 62, 63, 74, 79, 87, 87, 90, 92, 106, 108, 120, 126, 136, 155, 158, 175, 178, 269, 269, 307, 307, 327, 360, 377, 391, 395, 400, 459, 467, 467, 494, 500, 516, 517, 522, 540, 562, 562, 564, 574, 582], "q = (1/2, 1/2, 1/2)": [57, 57, 73, 73, 85, 85, 87, 87, 102, 102, 115, 115, 134, 134, 145, 145, 161, 161, 302, 302, 344, 344, 374, 374, 384, 384, 418, 418, 432, 432, 476, 476, 510, 510, 511, 511, 549, 549, 556, 556, 579, 579], "q = (1/2, 0, 1/2)": [61, 61, 74, 74, 86, 86, 92, 92, 100, 100, 111, 111, 128, 128, 138, 138, 169, 169, 301, 301, 347, 347, 370, 370, 380, 380, 416, 416, 435, 435, 479, 479, 500, 500, 529, 529, 543, 543, 558, 558, 576, 576]}, "dispersion_cm-1": {"(ζ, 0, 0)": {"ζ = 0": [0, 0, 0, 53, 71, 77, 86, 89, 92, 110, 122, 127, 146, 150, 156, 160, 173, 183, 275, 315, 325, 326, 353, 368, 373, 402, 420, 423, 424, 430, 456, 497, 505, 509, 519, 525, 548, 551, 555, 560, 578, 584], "ζ = 1/4*": [27, 30, 51, 68, 78, 82, 88, 90, 95, 107, 111, 120, 134, 151, 160, 161, 168, 177, 279, 292, 314, 314, 351, 356, 375, 380, 404, 413, 454, 454, 472, 474, 506, 512, 521, 535, 543, 550, 560, 563, 574, 582], "ζ = 1/2": [57, 62, 63, 74, 79, 87, 87, 90, 92, 106, 108, 120, 126, 136, 155, 158, 175, 178, 269, 269, 307, 307, 327, 360, 377, 391, 395, 400, 459, 467, 467, 494, 500, 516, 517, 522, 540, 562, 562, 564, 574, 582]}, "(0, ζ, 0)": {"ζ = 0": [0, 0, 0, 53, 71, 77, 86, 89, 92, 110, 122, 127, 146, 150, 156, 160, 173, 183, 275, 315, 325, 326, 353, 368, 373, 402, 420, 423, 424, 430, 456, 497, 505, 509, 519, 525, 548, 551, 555, 560, 578, 584], "ζ = 1/4*": [15, 18, 36, 45, 58, 83, 85, 91, 106, 114, 122, 124, 142, 145, 151, 165, 174, 180, 279, 307, 332, 334, 353, 364, 379, 404, 415, 419, 426, 430, 463, 489, 506, 508, 527, 529, 546, 547, 556, 559, 578, 582], "ζ = 1/2": [30, 30, 37, 37, 68, 68, 90, 90, 122, 122, 125, 125, 132, 132, 161, 161, 175, 175, 292, 292, 339, 339, 357, 357, 398, 398, 412, 412, 428, 428, 476, 476, 509, 509, 537, 537, 539, 539, 558, 558, 579, 579]}, "(0, 0, ζ)": {"ζ = 0": [0, 0, 0, 53, 71, 77, 86, 89, 92, 110, 122, 127, 146, 150, 156, 160, 173, 183, 275, 315, 325, 326, 353, 368, 373, 402, 420, 423, 424, 430, 456, 497, 505, 509, 519, 525, 548, 551, 555, 560, 578, 584], "ζ = 1/4*": [25, 30, 50, 58, 74, 76, 87, 89, 98, 106, 109, 122, 140, 143, 147, 156, 171, 179, 278, 301, 315, 325, 346, 375, 376, 378, 407, 410, 439, 451, 476, 485, 505, 505, 526, 534, 545, 553, 556, 559, 578, 582], "ζ = 1/2": [52, 52, 63, 63, 76, 76, 85, 85, 103, 103, 115, 115, 133, 133, 139, 139, 171, 171, 279, 279, 325, 325, 342, 342, 381, 381, 403, 403, 462, 462, 479, 479, 502, 502, 535, 535, 547, 547, 562, 562, 578, 578]}}, "density_of_states": {"bin_width_cm-1": 40, "percent_of_modes": [2, 11, 15, 10, 5, 0, 1, 6, 7, 6, 6, 6, 7, 12, 7]}, "mean_frequency_cm-1": 303, "mean_frequency_by_element_cm-1": {"Au": 136, "O": 428}, "debye_temperature_of_the_mean_frequency_K": 581, "widest_gap_cm-1": 85, "branch_groups": [{"branches": 18, "range_cm-1": [0, 184], "kinetic_energy_percent": {"Au": 91}}, {"branches": 24, "range_cm-1": [269, 584], "kinetic_energy_percent": {"O": 93}}], "zero_point_energy_meV_per_atom": 56.3, "vibrational_free_energy_meV_per_atom": {"50 K": 56, "100 K": 53, "200 K": 39, "298 K": 17, "600 K": -88, "1000 K": -283}, "vibrational_entropy_J_per_K_mol_atoms": {"50 K": 3.2, "100 K": 8.5, "200 K": 17.7, "298 K": 25.0, "600 K": 40.5, "1000 K": 52.8}, "isochoric_heat_capacity_J_per_K_mol_atoms": {"50 K": 5.5, "100 K": 10.0, "200 K": 16.6, "298 K": 20.2, "600 K": 23.5, "1000 K": 24.4}, "isochoric_specific_heat_at_298_K_J_per_g_K": 0.215, "mean_on_site_force_constant_N_per_m": {"Au": 343, "O": 188}, "rms_displacement_along_one_axis_at_298_K_Å": {"Au": 0.08, "O": 0.096}, "rms_displacement_along_one_axis_at_0_K_Å": {"Au": 0.03, "O": 0.056}, "rms_displacement_by_axis_at_298_K_Å": {"Au": {"a": 0.09, "b": 0.074, "c": 0.076}, "O": {"a": 0.109, "b": 0.089, "c": 0.091}}}, "structure": {"cell": {"a": 3.938, "b": 9.097, "c": 5.691, "beta": 106.13}, "sites": [["Au", "2a", 0, 0, 0], ["Au", "4e", 0.283, 0.1374, 0.5524], ["O", "4e", 0.0629, 0.19, 0.8318], ["O", "4e", 0.4485, 0.0456, 0.2704]], "relaxed_in": "r²SCAN", "starting_structure": "a guess, made by putting other elements into another crystal's structure, and relaxing or resizing it with learned potentials"}, "ground_state": {"method": "r²SCAN", "program": "dft", "energy_above_hull_meV_per_atom": 50, "magnetic_order": "ferromagnetic", "kind_of_order_is_decided_in_this_method": false}, "notes_on_the_results": {"notes": ["The zone's boundary is listed only where a wave doubles the cell. The softest mode there has 90% of its kinetic energy on Au and 10% on O, and moves the atoms mostly along a.", "It's calculated as a metal, without LO–TO splitting, so if the real crystal has a gap, the top of each band of modes may be too low.", "The forces are those of its calculated ferromagnetic order at 0 K.", "The remaining notes are on the crystal's structure and ground state.", "The magnetic order is undecided, since the lowest states are too close to rank with confidence."]}, "run_times": {"this_property": ["r²SCAN single point, 105 runs (spin-polarised): from 36 s (14 atoms, 192 k-points) to 5.1 min (28 atoms, 96 k-points) on 16 vCPUs (Intel Xeon), summing to 3.8 h.", "phonopy, phonon spectrum and thermal properties from given force constants (14 atoms): 3 s on 4 vCPUs (Intel Xeon).", "phonopy, phonon density of states from given force constants (14 atoms): 2 s on 4 vCPUs (Intel Xeon).", "phonopy, phonon dispersion from given force constants (14 atoms): 1 s on 4 vCPUs (Intel Xeon).", "Together these used 61 vCPU-hours."]}}